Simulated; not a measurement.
{"material": "a (110) superlattice of perovskite SrTiO₃ and SrZrO₃, with 2 and 2 planes of cations in turn, stress-free", "wanted": "its energy against competing phases", "series": ["a (110) superlattice of perovskite SrTiO₃ and another oxide, with 2 and 2 planes of cations in turn, stress-free: that oxide changes", "a (110) superlattice of perovskite SrTiO₃ and SrZrO₃, stress-free: the number of planes of each changes", "a (hkl) superlattice of perovskite SrTiO₃ and SrZrO₃, with 2 and 2 planes of cations in turn, stress-free: the layers' plane changes"], "method": "Plane-wave PAW DFT in VASP 6.6.1 (a patched build, r10), at 0 K and without spin, in a neutral periodic cell, Sr₁₆Ti₈Zr₈O₄₈. It has a cutoff of 600 eV, mostly the GW potentials, a correction for Pulay stress, and 4 k-points, moved a quarter of a step off Γ. The learned potential PET-MAD searched for distortions from 34 shaken starts, and PBEsol relaxed its lowest 3 minima and went on from the lowest. Each functional relaxed the atoms and the lattice itself, and went on downhill wherever a vibration at Γ was unstable, alone or with a strain, whose stiffness was taken from the learned potential. So only distortions with this cell's period were tried. Each other phase has its own search and relaxations, in a cell and on a k-mesh of its own. HSE06's energies are for the r²SCAN+rVV10 structures, as PBEsol's on a fine k-mesh plus the hybrid's change from it on a coarse one.", "definitions": "A formula unit is that of the undoped host, SrTiO₃, with its share of any added or missing atoms. Energies have no zero-point or thermal part, and no surfaces. A cell's framework is the bonds of the cations on Ti's sites, up to 1.3 times each one's mean length. The cell counts as its phase while it keeps most of the ideal framework's bonds, gains few others, and keeps roughly its shape, so it may be tilted, distorted, or rebuilt around a dopant. Coordinations are Hoppe's effective ones. Other compounds of these elements, which weren't tried, may lie lower.", "known_errors": ["These energies have no check against measurements for such oxides.", "No superlattice has a check against measurements.", "In four cases, finer k-meshes moved these energies by up to 1.5 meV per formula unit (6% of that difference), and HSE06's by up to 4 meV (1% of that one).", "The learned potential slightly favours polar forms. Of the first 135 cells that were searched again from another seed, two ended lower, by 1 and 4 meV per formula unit. "], "a_formula_unit_could_split_into": {"perovskite SrTiO₃": 0.5, "perovskite SrZrO₃": 0.5}, "its energy over the compounds into which it could split, in meV per formula unit": {"r²SCAN+rVV10": 88.8, "PBEsol": 77.7, "LDA": 92.0, "HSE06": 78.9, "methods_agree_on_the_sign": "yes"}, "each_phase_in_r²SCAN+rVV10": {"perovskite": {"space_group": "Pc", "a_b_c_A": [3.995, 3.995, 4.047], "volume_per_formula_unit_A3": 64.57, "mean_bond_A_and_coordination": {"Sr": [2.704, 9.3], "Ti": [1.947, 5.4], "Zr": [2.078, 6.0]}, "framework's_bonds": {"ideal": 96, "lost": 0, "new": 0}, "largest_shift_from_an_ideal_site_A": 0.44, "HSE06_gap_eV": 4.24}, "perovskite SrTiO₃": {"space_group": "Cc", "a_b_c_A": [3.899, 3.899, 3.894], "volume_per_formula_unit_A3": 59.2, "mean_bond_A_and_coordination": {"Sr": [2.743, 11.7], "Ti": [1.949, 5.9]}, "framework's_bonds": {"ideal": 24, "lost": 0, "new": 0}, "largest_shift_from_an_ideal_site_A": 0.13, "HSE06_gap_eV": 3.49}, "perovskite SrZrO₃": {"space_group": "Pnma", "a_b_c_A": [4.103, 4.103, 4.095], "volume_per_formula_unit_A3": 68.93, "mean_bond_A_and_coordination": {"Sr": [2.671, 7.8], "Zr": [2.097, 6.0]}, "framework's_bonds": {"ideal": 24, "lost": 0, "new": 0}, "largest_shift_from_an_ideal_site_A": 0.45, "HSE06_gap_eV": 5.35}}, "run_times": ["a search with the learned potential PET-MAD, 3 runs (20 to 80 atoms): 70 to 369 s each on 16 vCPUs (AMD EPYC, Intel Xeon).", "PBEsol relaxation in VASP, 5 runs (80 atoms): 700 to 1,959 s each on 32 vCPUs (AMD EPYC, Intel Xeon).", "PBEsol forces on displaced atoms in VASP, 16 runs (80 atoms): 2,141 to 5,666 s each on 32 vCPUs (AMD EPYC, Intel Xeon).", "r²SCAN+rVV10 relaxation in VASP, 2 runs (80 atoms): 1,861 to 3,970 s each on 32 vCPUs (Intel Xeon).", "PBEsol permittivity and Born charges by perturbation theory in VASP, 2 runs (80 atoms): 14,970 to 25,385 s each on 32 vCPUs (AMD EPYC).", "r²SCAN+rVV10 forces on displaced atoms in VASP, 15 runs (80 atoms): 1,322 to 2,234 s each on 32 vCPUs (AMD EPYC, Intel Xeon).", "r²SCAN+rVV10 relaxation under constant forces in VASP (80 atoms): 7,114 s on 32 vCPUs (Intel Xeon).", "r²SCAN+rVV10 levels on a fine mesh in VASP (80 atoms): 1,926 s on 32 vCPUs (AMD EPYC).", "PBEsol relaxation under constant forces in VASP, 2 runs (80 atoms): 1,436 to 1,938 s each on 32 vCPUs (AMD EPYC, Intel Xeon).", "PBEsol levels on a fine mesh in VASP, 2 runs (80 atoms): 1,174 to 1,453 s each on 32 vCPUs (AMD EPYC).", "LDA relaxation in VASP (80 atoms): 1,060 s on 32 vCPUs (AMD EPYC).", "LDA forces on displaced atoms in VASP, 4 runs (80 atoms): 1,340 to 2,632 s each on 32 vCPUs (AMD EPYC).", "LDA permittivity and Born charges by perturbation theory in VASP (80 atoms): 23,704 s on 32 vCPUs (AMD EPYC).", "LDA relaxation under constant forces in VASP, 2 runs (80 atoms): 915 to 1,605 s each on 32 vCPUs (AMD EPYC).", "LDA levels on a fine mesh in VASP (80 atoms): 1,841 s on 32 vCPUs (Intel Xeon).", "HSE06 single point in VASP, 3 runs (20 to 80 atoms): 371 to 2,789 s each on 32 vCPUs (AMD EPYC).", "dielectric-dependent hybrid single point in VASP (80 atoms): 1,871 s on 32 vCPUs (Intel Xeon).", "PBEsol relaxation in VASP, 4 runs (20 atoms): 110 to 316 s each on 16 vCPUs (AMD EPYC).", "PBEsol forces on displaced atoms in VASP, 4 runs (20 atoms): 511 to 1,289 s each on 16 vCPUs (AMD EPYC, Intel Xeon).", "r²SCAN+rVV10 relaxation in VASP, 3 runs (20 atoms): 293 to 1,237 s each on 16 vCPUs (AMD EPYC).", "PBEsol permittivity and Born charges by perturbation theory in VASP, 2 runs (20 atoms): 721 to 1,308 s each on 16 vCPUs (AMD EPYC).", "r²SCAN+rVV10 forces on displaced atoms in VASP, 5 runs (20 atoms): 593 to 840 s each on 16 vCPUs (AMD EPYC, Intel Xeon).", "LDA relaxation in VASP, 2 runs (20 atoms): 265 to 856 s each on 16 vCPUs (AMD EPYC).", "LDA forces on displaced atoms in VASP, 4 runs (20 atoms): 135 to 689 s each on 16 vCPUs (AMD EPYC).", "PBEsol levels on a fine mesh in VASP, 2 runs (20 atoms): 176 to 223 s each on 16 vCPUs (AMD EPYC)."]}